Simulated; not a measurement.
{"material": "P6₃/mmc MoTe₂(0001) on R-3m NaYS₂(0001)", "family": "junctions of semiconductors and insulators", "design": {"substrate": "NaYS2", "film": "MoTe2", "fit": 1}, "method": "One abrupt interface between two stoichiometric slabs in vacuum, at 0 K, with the film strained to the substrate. Indices are on the axes of each space group's standard setting. Each crystal was relaxed beforehand in r²SCAN+rVV10 in VASP. The learned potential PET-MAD ranked its faces and endings, and with D3 chose the arrangement, and but for magnetic metals and some other magnets set the film's thinning and inner displacements and each slab's far face, which DFT holds as they are. r²SCAN+rVV10 in our DFT code (PAW, 480 eV, dipole correction) relaxed up to 6 Å on each side of the interface, and the same atoms of each slab alone, for up to three pairs of endings. The values are those of the pair with the highest work of separation less the cost of its two cuts, which is the potential's less what the bare slabs gain in DFT. Band edges are those of the unstrained bulk crystals in HSE06, plus any spin–orbit shift from r²SCAN in VASP, lined up by the atoms' potentials in each slab's middle, and followed to the interface along any field there.", "check_against_measurements": {"summary": "The valence offsets were compared with published measurements on 103 pairs, whatever face was measured, and the conduction offsets on 40, many of them derived from measured gaps. They were 0.91 and 0.93 eV off (root mean square). Half of the valence offsets were within 0.38 eV, but 19 missed by over 1 eV, and the worst by 3.9 eV. Sorted afterwards, those with a face that is said to be made neutral by a partly filled plane, or with a warning of a field, did no better than predicting no change, and those with a gap of over 6 eV were about 1.2 eV off. The work and the dipole are unchecked. About a fifth of the library was added after this comparison: most of its magnets, ordered alloys and semimetals, every crystal of over 24 atoms, and those with Pr, Nd or a noble gas.", "properties": {"valence offset": {"bar": "missed, with a mean error in a change of 0.92 eV, against a bar of 0.35 and 1.76 for predicting no change", "least_change_taken_as_resolved": "0.95 eV"}, "conduction offset": {"bar": "missed, with a mean error in a change of 0.70 eV, against a bar of 0.35 and 1.42 for predicting no change", "least_change_taken_as_resolved": "0.95 eV"}}}, "known_limit": "Our DFT code often warns that a k-mesh, which is shifted off Γ, lacks the crystal's symmetry. For 107 bulk crystals with that warning, the HSE06 gaps were within 0.1 eV of VASP's. Its effect on the slabs is untested.", "warnings": ["Nothing tests how far the two crystals would react in time, or whether this interface could be grown. Other faces, endings or oxygen contents can give very different values."], "caution": "Some of these results are doubtful; see the notes after them.", "substrate": {"formula": "NaYS2", "space_group": "R-3m", "lattice_lengths_A": [3.959, 3.959, 19.667], "face": "(0001)", "cells_in_the_ending": 2, "outer_planes_before_relaxing": "Na, S₂ at 1.8 Å", "on_the_relaxed_bare_face": "each element's outermost atom lies at a depth of 0.0 Å for Na, 1.3 Å for S and 2.9 Å for Y", "hse06_gap_eV": 3.18, "r2scan_rvv10_gap_without_spin_orbit_coupling_eV": 2.63, "spin_orbit_coupling_included": true, "bare_ionisation_energy_eV": 3.84, "bare_electron_affinity_eV": 0.65}, "film": {"formula": "MoTe2", "space_group": "P6_3/mmc", "lattice_lengths_A": [3.546, 3.546, 14.239], "face": "(0001)", "cells_in_the_ending": 1, "outer_planes_before_relaxing": "Te, Mo at 1.8 Å", "on_the_relaxed_bare_face": "each element's outermost atom lies at a depth of 0.0 Å for Te and 1.8 Å for Mo", "note": "The lattice lengths are the unstrained crystal's, and the bare levels the strained film's.", "hse06_gap_eV": 1.21, "r2scan_rvv10_gap_without_spin_orbit_coupling_eV": 0.9, "spin_orbit_coupling_included": true, "bare_ionisation_energy_eV": 5.01, "bare_electron_affinity_eV": 3.8}, "fit": "8 cells of MoTe₂(0001) on 6 of NaYS₂(0001), with [11-20] along [1-100], in 81.4 Å² and 168 atoms; the film is strained by −3.3% and −3.3% in the plane and +2.8% along its normal", "values": {"valence_offset_eV": -0.48, "conduction_offset_eV": -2.46, "work_of_separation_J_per_m2": 0.27, "shortest_distance_across_A": 3.08, "interface_dipole_eV": 0.69, "alignment": "staggered (type II), with the lower conduction edge in MoTe₂ and the higher valence edge in NaYS₂"}, "standard_errors": {}, "definitions": {"valence_offset_eV": "The film's valence edge less the substrate's.", "conduction_offset_eV": "The film's conduction edge less the substrate's.", "work_of_separation_J_per_m2": "The energy to part the interface into two relaxed slabs, with the film still strained.", "shortest_distance_across_A": "The shortest distance between an atom of the substrate and one of the film.", "interface_dipole_eV": "How far joining raises the film's levels against the substrate's, from where a common vacuum level puts them."}, "search": ["the learned potential PET-MAD, with D3's dispersion, relaxed 32 placings, and has a work of separation of 0.41 J/m² for this one", "NaYS₂(0001) is made neutral by a partly filled outer plane, and ends, before relaxing and in 2 cells of its face, in Na, S₂ at 1.8 Å", "MoTe₂ ends, before relaxing and in one cell of its face, in Te, Mo at 1.8 Å"], "other_endings": [], "bonding": "shortest distance across 3.08 Å (Te–Na, the film's atom first); contacts within 1.17 times their covalent radii and 0.7 Å of both atoms' shortest: Te–Na 4.9 per nm² at 3.08–3.38 Å", "structure": {"cell_A": [[-5.938, -3.428, 0.0], [5.938, -10.285, 0.0], [0.0, 0.0, 60.48]], "symbols": "Na S S Y Y S S Na Na S S Y Y S S Na Na S S Y Y S S Na Na S S Y Y S S Na Na S S Y Y S S Na Na S S Y Y S S Na Na S S Y Y S S Na Na S S Y Y S S Na Na S S Y Y S S Na Te Mo Te Te Mo Te Te Mo Te Te Mo Te Te Mo Te Te Mo Te Te Mo Te Te Mo Te Te Mo Te Te Mo Te Te Mo Te Te Mo Te Te Mo Te Te Mo Te Te Mo Te Te Mo Te Te Mo Te Te Mo Te Te Mo Te Te Mo Te Te Mo Te Te Mo Te Te Mo Te Te Mo Te Te Mo Te Te Mo Te Te Mo Te Te Mo Te Te Mo Te Te Mo Te Te Mo Te Te Mo Te", "substrate_atoms": 72, "positions_from_the_learned_potential_A": [[-0.03, -6.87, 6.66], [-1.97, -7.99, 8.07], [1.96, -8.01, 8.01], [2.0, -5.71, 9.52], [-0.02, -9.15, 9.59], [0.02, -6.84, 11.06], [3.94, -6.87, 11.06], [1.98, -8.0, 12.84], [-1.98, -8.0, 12.84], [-0.0, -9.14, 14.6], [1.98, -5.71, 14.6], [3.96, -6.86, 16.12], [-0.0, -6.86, 16.12], [1.98, -8.0, 17.63], [-1.98, -8.0, 17.63], [1.98, -5.71, 19.39], [-0.0, -9.14, 19.39], [-0.02, -6.87, 21.14], [-1.97, -10.28, 21.15], [-2.01, -8.02, 22.7], [1.99, -7.99, 22.65], [1.96, -5.71, 24.15], [-0.0, -9.13, 24.19], [0.0, -6.83, 25.63], [-2.01, -3.45, 6.66], [-3.95, -4.56, 8.07], [-0.02, -4.58, 8.01], [0.02, -2.28, 9.52], [-2.0, -5.73, 9.59], [-1.96, -3.41, 11.06], [1.96, -3.44, 11.06], [-0.0, -4.57, 12.84], [-3.96, -4.57, 12.84], [-1.98, -5.71, 14.6], [-0.0, -2.29, 14.6], [1.98, -3.43, 16.12], [-1.98, -3.43, 16.12], [-0.0, -4.57, 17.63], [-3.96, -4.57, 17.63], [-0.0, -2.29, 19.39], [-1.98, -5.71, 19.39], [-2.0, -3.44, 21.14], [-3.94, -6.85, 21.14], [-3.98, -4.58, 22.69], [0.02, -4.57, 22.63], [0.0, -2.29, 24.13], [-1.97, -5.7, 24.18], [-1.89, -3.41, 25.58], [1.95, -10.3, 6.66], [0.01, -11.42, 8.07], [3.94, -11.44, 8.01], [3.98, -9.13, 9.52], [1.96, -12.58, 9.59], [2.0, -10.27, 11.06], [5.92, -10.3, 11.06], [3.96, -11.43, 12.84], [-0.0, -11.43, 12.84], [1.98, -12.57, 14.6], [3.96, -9.14, 14.6], [5.94, -10.28, 16.12], [1.98, -10.28, 16.12], [3.96, -11.43, 17.63], [-0.0, -11.43, 17.63], [3.96, -9.14, 19.39], [1.98, -12.57, 19.39], [1.95, -10.3, 21.15], [0.01, -13.7, 21.14], [-0.03, -11.45, 22.71], [3.97, -11.42, 22.65], [3.94, -9.15, 24.16], [-3.94, -2.28, 24.19], [1.95, -10.29, 25.6], [2.07, -8.43, 53.82], [3.05, -6.72, 51.99], [2.07, -8.43, 50.15], [3.05, -6.71, 46.61], [2.06, -8.42, 44.76], [3.05, -6.71, 42.93], [2.06, -8.43, 39.29], [3.05, -6.71, 37.45], [2.06, -8.43, 35.61], [3.06, -6.69, 32.06], [2.08, -8.4, 30.23], [3.07, -6.71, 28.36], [2.07, -5.0, 53.82], [-2.89, -6.72, 51.99], [2.07, -5.0, 50.15], [-2.89, -6.71, 46.61], [2.06, -4.99, 44.76], [-2.89, -6.71, 42.93], [2.06, -5.0, 39.29], [-2.89, -6.71, 37.45], [2.06, -5.0, 35.61], [-2.88, -6.71, 32.05], [2.08, -4.99, 30.21], [-2.89, -6.71, 28.36], [-0.9, -10.14, 53.82], [0.08, -8.43, 51.99], [-0.9, -10.14, 50.15], [0.08, -8.42, 46.61], [-0.91, -10.14, 44.76], [0.08, -8.42, 42.93], [-0.91, -10.14, 39.29], [0.08, -8.43, 37.45], [-0.91, -10.14, 35.61], [0.08, -8.42, 32.05], [-0.91, -10.15, 30.22], [0.09, -8.43, 28.41], [-0.9, -6.72, 53.82], [0.08, -5.0, 51.99], [-0.9, -6.72, 50.15], [0.08, -4.99, 46.61], [-0.91, -6.71, 44.76], [0.08, -4.99, 42.93], [-0.91, -6.71, 39.29], [0.08, -5.0, 37.45], [-0.91, -6.71, 35.61], [0.09, -4.99, 32.05], [-0.91, -6.7, 30.21], [0.09, -4.98, 28.38], [-0.9, -3.29, 53.82], [0.08, -1.57, 51.99], [-0.9, -3.29, 50.15], [0.08, -1.57, 46.61], [-0.91, -3.28, 44.76], [0.08, -1.57, 42.93], [-0.91, -3.28, 39.29], [0.08, -1.57, 37.45], [-0.91, -3.28, 35.61], [0.09, -1.57, 32.07], [-0.89, -3.27, 30.23], [0.09, -1.56, 28.38], [5.03, -10.14, 53.82], [0.08, -11.86, 51.99], [5.03, -10.14, 50.15], [0.08, -11.85, 46.61], [5.03, -10.14, 44.76], [0.08, -11.85, 42.93], [5.03, -10.14, 39.29], [0.08, -11.85, 37.45], [5.03, -10.14, 35.61], [0.08, -11.84, 32.07], [5.07, -10.13, 30.23], [0.09, -11.85, 28.37], [-3.87, -5.0, 53.82], [-2.89, -3.29, 51.99], [-3.87, -5.0, 50.15], [-2.89, -3.28, 46.61], [-3.88, -4.99, 44.76], [-2.89, -3.28, 42.93], [-3.88, -5.0, 39.29], [-2.89, -3.28, 37.45], [-3.88, -5.0, 35.61], [-2.88, -3.28, 32.05], [-3.88, -5.01, 30.22], [-2.9, -3.28, 28.44], [2.07, -11.86, 53.82], [3.05, -10.14, 51.99], [2.07, -11.86, 50.15], [3.05, -10.14, 46.61], [2.06, -11.85, 44.76], [3.05, -10.14, 42.93], [2.06, -11.85, 39.29], [3.05, -10.14, 37.45], [2.06, -11.85, 35.61], [3.07, -10.13, 32.06], [2.05, -11.84, 30.24], [3.08, -10.13, 28.43]], "relaxed_positions_A": [[-0.03, -6.87, 6.66], [-1.97, -7.99, 8.07], [1.96, -8.01, 8.01], [2.0, -5.71, 9.52], [-0.02, -9.15, 9.59], [0.02, -6.84, 11.06], [3.94, -6.87, 11.06], [1.98, -8.0, 12.84], [-1.98, -8.0, 12.84], [0.0, -9.14, 14.6], [1.98, -5.71, 14.6], [3.96, -6.86, 16.12], [0.0, -6.86, 16.12], [1.98, -8.0, 17.63], [-1.98, -8.0, 17.63], [1.98, -5.71, 19.39], [0.0, -9.14, 19.39], [-0.02, -6.87, 21.16], [-1.97, -10.28, 21.16], [-2.01, -8.01, 22.7], [2.0, -7.99, 22.66], [1.98, -5.71, 24.18], [-0.01, -9.14, 24.2], [0.01, -6.84, 25.56], [-2.01, -3.45, 6.66], [-3.95, -4.56, 8.07], [-0.02, -4.58, 8.01], [0.02, -2.28, 9.52], [-2.0, -5.73, 9.59], [-1.96, -3.41, 11.06], [1.96, -3.44, 11.06], [0.0, -4.57, 12.84], [-3.96, -4.57, 12.84], [-1.98, -5.71, 14.6], [0.0, -2.29, 14.6], [1.98, -3.43, 16.12], [-1.98, -3.43, 16.12], [0.0, -4.57, 17.63], [-3.96, -4.57, 17.63], [0.0, -2.29, 19.39], [-1.98, -5.71, 19.39], [-1.99, -3.44, 21.16], [-3.94, -6.85, 21.15], [-3.98, -4.58, 22.69], [0.02, -4.56, 22.65], [0.01, -2.29, 24.16], [-1.98, -5.72, 24.2], [-1.92, -3.42, 25.52], [1.95, -10.3, 6.66], [0.01, -11.42, 8.07], [3.94, -11.44, 8.01], [3.98, -9.13, 9.52], [1.96, -12.58, 9.59], [2.0, -10.27, 11.06], [5.92, -10.3, 11.06], [3.96, -11.43, 12.84], [0.0, -11.43, 12.84], [1.98, -12.57, 14.6], [3.96, -9.14, 14.6], [5.94, -10.28, 16.12], [1.98, -10.28, 16.12], [3.96, -11.43, 17.63], [0.0, -11.43, 17.63], [3.96, -9.14, 19.39], [1.98, -12.57, 19.39], [1.96, -10.3, 21.17], [0.01, -13.7, 21.16], [-0.03, -11.44, 22.7], [3.98, -11.41, 22.66], [3.95, -9.14, 24.18], [-3.96, -2.29, 24.21], [1.96, -10.28, 25.53], [2.08, -8.43, 53.83], [3.06, -6.71, 52.0], [2.08, -8.43, 50.16], [3.06, -6.71, 46.61], [2.07, -8.42, 44.77], [3.06, -6.71, 42.93], [2.07, -8.43, 39.3], [3.06, -6.71, 37.46], [2.07, -8.43, 35.62], [3.05, -6.7, 32.07], [2.08, -8.4, 30.23], [3.05, -6.71, 28.35], [2.08, -5.0, 53.83], [-2.87, -6.71, 52.0], [2.08, -5.0, 50.16], [-2.88, -6.71, 46.61], [2.07, -4.99, 44.77], [-2.88, -6.71, 42.93], [2.07, -5.0, 39.3], [-2.88, -6.71, 37.46], [2.07, -5.0, 35.62], [-2.89, -6.72, 32.07], [2.08, -5.0, 30.21], [-2.89, -6.72, 28.36], [-0.89, -10.14, 53.83], [0.1, -8.43, 52.0], [-0.89, -10.14, 50.16], [0.09, -8.42, 46.61], [-0.9, -10.14, 44.77], [0.09, -8.42, 42.93], [-0.9, -10.14, 39.3], [0.09, -8.43, 37.46], [-0.9, -10.14, 35.62], [0.08, -8.43, 32.05], [-0.92, -10.16, 30.22], [0.08, -8.43, 28.41], [-0.89, -6.71, 53.83], [0.1, -5.0, 52.0], [-0.89, -6.72, 50.16], [0.09, -4.99, 46.61], [-0.9, -6.71, 44.77], [0.09, -4.99, 42.93], [-0.9, -6.71, 39.3], [0.09, -5.0, 37.46], [-0.9, -6.71, 35.62], [0.09, -5.0, 32.05], [-0.93, -6.7, 30.22], [0.08, -4.99, 28.39], [-0.89, -3.29, 53.83], [0.1, -1.57, 52.0], [-0.89, -3.29, 50.16], [0.09, -1.57, 46.61], [-0.9, -3.28, 44.77], [0.09, -1.56, 42.93], [-0.9, -3.28, 39.3], [0.09, -1.57, 37.46], [-0.9, -3.28, 35.62], [0.08, -1.57, 32.08], [-0.89, -3.26, 30.23], [0.08, -1.57, 28.36], [5.05, -10.14, 53.83], [0.1, -11.86, 52.0], [5.05, -10.14, 50.16], [0.09, -11.85, 46.61], [5.04, -10.14, 44.77], [0.09, -11.85, 42.93], [5.04, -10.14, 39.3], [0.09, -11.85, 37.46], [5.04, -10.14, 35.62], [0.07, -11.85, 32.08], [5.06, -10.14, 30.23], [0.08, -11.86, 28.36], [-3.86, -5.0, 53.83], [-2.87, -3.29, 52.0], [-3.86, -5.0, 50.16], [-2.88, -3.28, 46.61], [-3.87, -4.99, 44.77], [-2.88, -3.28, 42.93], [-3.87, -5.0, 39.3], [-2.88, -3.28, 37.46], [-3.87, -5.0, 35.62], [-2.89, -3.29, 32.05], [-3.89, -5.03, 30.22], [-2.9, -3.28, 28.44], [2.08, -11.86, 53.83], [3.06, -10.14, 52.0], [2.08, -11.86, 50.16], [3.06, -10.14, 46.61], [2.07, -11.85, 44.77], [3.06, -10.14, 42.93], [2.07, -11.85, 39.3], [3.06, -10.14, 37.46], [2.07, -11.85, 35.62], [3.06, -10.13, 32.06], [2.03, -11.85, 30.24], [3.06, -10.14, 28.43]], "largest_force_eV_per_A": 0.018}, "notes_on_the_results": {"warnings": ["NaYS₂'s bare levels, and so the dipole, are those of its partly filled plane, and may be far from a real surface's. So may the line-up, where the crystals hardly bond."]}, "run_times": ["structure search with the learned potential PET-MAD and D3 (168 atoms): 138 s on 16 vCPUs (AMD EPYC).", "r²SCAN+rVV10 potentials and edges of a bulk crystal in our DFT code, 2 runs (4 to 6 atoms): 4 to 6 s each on 16 vCPUs (AMD EPYC).", "HSE06 band edges of a bulk crystal in our DFT code, 2 runs (4 to 6 atoms): 6 to 31 s each on 16 vCPUs (AMD EPYC, Intel Xeon).", "r²SCAN+rVV10 relaxation of a slab in our DFT code, 3 runs (72 to 168 atoms): 21 to 1,117 s each on 16 vCPUs (AMD EPYC, Intel Xeon).", "r²SCAN+rVV10 single point of a slab in our DFT code, 3 runs (72 to 168 atoms): 31 to 1,196 s each on 16 vCPUs (AMD EPYC, Intel Xeon)."]}